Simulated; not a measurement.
{"material": "Pm-3m Ni₃Ge(111) on Pnma Ca₂Ge(100)", "family": "metals on semiconductors and insulators", "design": {"substrate": "Ca2Ge", "film": "Ni3Ge", "fit": 1}, "method": "One abrupt interface between two stoichiometric slabs in vacuum, at 0 K, with the film strained to the substrate. Indices are on the axes of each space group's standard setting. Each crystal was relaxed beforehand in r²SCAN+rVV10 in VASP. The learned potential PET-MAD ranked its faces and endings, and with D3 chose the arrangement, and but for magnetic metals and some other magnets set the film's thinning and inner displacements and each slab's far face, which DFT holds as they are. r²SCAN+rVV10 in our DFT code (PAW, 480 eV, dipole correction) relaxed up to 6 Å on each side of the interface, and the same atoms of each slab alone, for up to three pairs of endings. The values are those of the pair with the highest work of separation less the cost of its two cuts, which is the potential's less what the bare slabs gain in DFT. Band edges are those of the unstrained bulk crystals in HSE06, plus any spin–orbit shift from r²SCAN in VASP, lined up by the atoms' potentials in each slab's middle, and followed to the interface along any field there.", "check_against_measurements": {"summary": "The barriers were compared with published measurements on 249 pairs, whatever face was measured and with a pair's two barriers related by its measured gap, and were 0.45 eV off for electrons and 0.53 for holes (root mean square), with the largest misses on wide gaps. Their differences between two substrates under one metal beat predicting none, though for electrons only narrowly without the gaps of over 5 eV, but those between two metals on one substrate didn't: they were 0.44 eV off against 0.38, though 70% of those measured at 0.2 eV or more had the right sign. The works were compared with those of 62 pairs, mostly from liquid drops on ceramics or glass and then raised by 28% (the median by which the solid metals' calculated surface energies exceed their liquids' measured surface tensions), and were 0.76 J/m² too high on average, most of all on nitrides, SiC and diamond, and their differences were worse than predicting none (1.04 against 0.54 J/m²). The dipole is unchecked. Where two metals' barriers were calculated to differ by 0.65 eV or more, the measured difference was typically a third of that, so a ranking of metals is the calculation's, and may not hold in real contacts. The 25 electron barriers that were calculated at 0.6 eV or less, with 1.5 eV or more for holes, were 0.5 eV too low on average. About a fifth of the library was added after this comparison: most of its magnets, ordered alloys and semimetals, every crystal of over 24 atoms, and those with Pr, Nd or a noble gas. Eleven electron barriers with those metals, seven of them Cr's, were then 0.77 eV off, or 0.43 without Cr on BN, which was 2.2 eV too low. Three more were stopped unfinished.", "properties": {"electron barrier": {"bar": "missed, with an error in a change of substrate of 0.63 eV, against a bar of 0.40 and 1.31 for predicting no change", "least_change_taken_as_resolved": "0.65 eV"}, "hole barrier": {"bar": "missed, with an error in a change of substrate of 0.80 eV, against a bar of 0.40 and 1.71 for predicting no change", "least_change_taken_as_resolved": "0.8 eV"}}, "failed": {"a barrier's change between two metals on one substrate": "an error of 0.44 eV, against a bar of 0.40 and 0.38 for predicting no change", "work of separation": "an error in a change of 1.04 J/m², against a bar of 0.45 and 0.54 for predicting no change"}}, "known_limit": "Against measurements of liquid metals on crystals with a gap, this method's works of separation did worse than predicting no change. They are those of ideal, clean faces, and can be many times the measured ones, above all on diamond, SiC and nitrides.", "warnings": ["Nothing tests how far the two crystals would react in time, or whether this interface could be grown. Other faces, endings or oxygen contents can give very different values."], "caution": "Some of these results are doubtful; see the notes after them.", "substrate": {"formula": "Ca2Ge", "space_group": "Pnma", "lattice_lengths_A": [7.615, 4.823, 8.999], "face": "(100)", "cells_in_the_ending": 1, "outer_planes_before_relaxing": "Ca, Ca at 1.0 Å, Ge₂ at 1.8 Å, Ca at 2.5 Å (the cut goes through a plane of Ca₂, and leaves it partly filled, with Ca)", "on_the_relaxed_bare_face": "each element's outermost atom lies at a depth of 0.0 Å for Ca and 1.1 Å for Ge", "hse06_gap_eV": 0.69, "r2scan_rvv10_gap_without_spin_orbit_coupling_eV": 0.56, "spin_orbit_coupling_included": true, "bare_ionisation_energy_eV": 2.42, "bare_electron_affinity_eV": 1.73}, "film": {"formula": "Ni3Ge", "space_group": "Pm-3m", "lattice_lengths_A": [3.523, 3.523, 3.523], "face": "(111)", "cells_in_the_ending": 1, "outer_planes_before_relaxing": "Ni₃Ge, Ni₃Ge at 2.0 Å", "on_the_relaxed_bare_face": "each element's outermost atom lies at a depth of 0.0 Å for Ge and 0.1 Å for Ni", "note": "The lattice lengths are the unstrained crystal's, and the bare levels the strained film's.", "bare_work_function_eV": 5.03}, "fit": "2 cells of Ni₃Ge(111) on 1 of Ca₂Ge(100), with [10-1] along [010], in 43.4 Å² and 84 atoms; the film is strained by +4.3% and −3.2% in the plane and −0.2% along its normal", "values": {"electron_barrier_eV": 0.49, "hole_barrier_eV": 0.21, "work_of_separation_J_per_m2": 1.53, "shortest_distance_across_A": 2.59, "interface_dipole_eV": 2.82}, "standard_errors": {}, "definitions": {"electron_barrier_eV": "The substrate's conduction edge less the Fermi level.", "hole_barrier_eV": "The Fermi level less the substrate's valence edge.", "work_of_separation_J_per_m2": "The energy to part the interface into two relaxed slabs, with the film still strained.", "shortest_distance_across_A": "The shortest distance between an atom of the substrate and one of the film.", "interface_dipole_eV": "How far joining raises the film's levels against the substrate's, from where a common vacuum level puts them."}, "search": ["the learned potential PET-MAD, with D3's dispersion, relaxed 32 placings, and has a work of separation of 1.58 J/m² for this one", "Ca₂Ge ends, before relaxing and in one cell of its face, in Ca, Ca at 1.0 Å, Ge₂ at 1.8 Å, Ca at 2.5 Å (the cut goes through a plane of Ca₂, and leaves it partly filled, with Ca)", "Ni₃Ge ends, before relaxing and in one cell of its face, in Ni₃Ge, Ni₃Ge at 2.0 Å"], "other_endings": [], "bonding": "shortest distance across 2.59 Å (Ni–Ge, the film's atom first); contacts within 1.17 times their covalent radii and 0.7 Å of both atoms' shortest: Ni–Ge 4.6 per nm² at 2.59–2.63 Å, Ni–Ca 16.1 per nm² at 2.62–3.32 Å, Ge–Ca 4.6 per nm² at 2.91–2.96 Å", "structure": {"cell_A": [[4.823, 0.0, 0.0], [0.0, 8.999, 0.0], [0.0, 0.0, 48.0]], "symbols": "Ca Ca Ge Ge Ca Ca Ca Ca Ge Ge Ca Ca Ca Ca Ge Ge Ca Ca Ca Ca Ge Ge Ca Ca Ca Ca Ge Ge Ca Ca Ca Ca Ge Ge Ca Ca Ni Ni Ni Ge Ni Ni Ni Ge Ni Ni Ni Ge Ni Ni Ni Ge Ni Ni Ni Ge Ni Ni Ni Ge Ni Ni Ni Ge Ni Ni Ni Ge Ni Ni Ni Ge Ni Ni Ni Ge Ni Ni Ni Ge Ni Ni Ni Ge", "substrate_atoms": 36, "positions_from_the_learned_potential_A": [[1.2, 7.31, 7.14], [1.2, 3.65, 7.61], [3.61, 5.56, 8.23], [1.21, 0.96, 8.71], [3.62, 8.48, 9.33], [3.62, 2.9, 10.22], [1.21, 6.12, 10.58], [1.21, 0.69, 11.67], [3.62, 8.07, 12.33], [1.21, 3.57, 12.38], [3.62, 5.19, 13.08], [3.62, 1.6, 14.12], [1.21, 7.39, 14.4], [1.21, 3.81, 15.43], [3.62, 5.43, 16.13], [1.21, 0.93, 16.19], [3.62, 8.31, 16.89], [3.62, 2.89, 17.92], [1.21, 6.1, 18.2], [1.21, 0.69, 19.24], [3.62, 8.07, 19.94], [1.21, 3.57, 19.99], [3.62, 5.19, 20.7], [3.62, 1.6, 21.73], [1.21, 7.39, 22.01], [1.21, 3.81, 23.05], [3.62, 5.43, 23.75], [1.2, 0.94, 23.81], [3.62, 8.31, 24.54], [3.62, 2.84, 25.42], [1.21, 6.08, 25.81], [1.21, 0.47, 26.99], [3.62, 8.02, 27.45], [1.21, 3.49, 27.52], [3.62, 5.31, 28.31], [3.62, 1.88, 28.6], [0.0, 4.31, 40.74], [1.2, 6.54, 40.75], [2.41, 4.31, 40.74], [3.61, 6.57, 40.86], [4.81, 7.35, 38.77], [3.61, 5.12, 38.77], [2.4, 7.35, 38.77], [1.2, 5.1, 38.77], [2.4, 5.89, 36.76], [3.61, 8.14, 36.76], [4.82, 5.89, 36.76], [1.2, 8.14, 36.75], [4.81, 4.41, 34.74], [1.2, 6.65, 34.66], [2.4, 4.41, 34.74], [3.61, 6.68, 34.74], [4.81, 7.53, 32.62], [3.61, 5.26, 32.78], [2.41, 7.53, 32.62], [1.2, 5.15, 32.7], [2.38, 5.95, 30.77], [1.2, 3.56, 30.27], [0.02, 5.95, 30.77], [1.2, 8.18, 30.57], [2.41, 8.81, 40.74], [3.61, 2.04, 40.75], [4.82, 8.81, 40.74], [1.2, 2.07, 40.86], [2.4, 2.85, 38.77], [1.2, 0.62, 38.77], [4.82, 2.85, 38.77], [3.61, 0.6, 38.77], [4.81, 1.39, 36.76], [1.2, 3.64, 36.76], [2.4, 1.39, 36.76], [3.61, 3.64, 36.75], [2.41, 8.88, 34.77], [3.61, 2.15, 34.71], [4.81, 8.88, 34.76], [1.2, 2.18, 34.77], [2.38, 2.98, 32.69], [1.2, 0.72, 32.85], [0.01, 2.97, 32.69], [3.61, 0.66, 32.76], [0.02, 1.32, 30.86], [3.61, 8.09, 30.1], [2.38, 1.33, 30.86], [3.6, 3.77, 30.83]], "relaxed_positions_A": [[1.2, 7.31, 7.14], [1.2, 3.65, 7.61], [3.61, 5.56, 8.23], [1.21, 0.96, 8.71], [3.62, 8.48, 9.33], [3.62, 2.9, 10.22], [1.21, 6.12, 10.58], [1.21, 0.69, 11.67], [3.62, 8.07, 12.33], [1.21, 3.57, 12.38], [3.62, 5.19, 13.08], [3.62, 1.6, 14.12], [1.21, 7.39, 14.4], [1.21, 3.81, 15.43], [3.62, 5.43, 16.13], [1.21, 0.93, 16.19], [3.62, 8.31, 16.89], [3.62, 2.89, 17.92], [1.21, 6.1, 18.2], [1.21, 0.69, 19.24], [3.62, 8.07, 19.94], [1.21, 3.57, 19.99], [3.62, 5.19, 20.7], [3.62, 1.6, 21.73], [1.21, 7.39, 22.01], [1.21, 3.81, 23.05], [3.62, 5.43, 23.75], [1.21, 0.95, 23.84], [3.62, 8.32, 24.58], [3.62, 2.87, 25.44], [1.21, 6.07, 25.87], [1.21, 0.48, 27.0], [3.62, 8.02, 27.5], [1.21, 3.5, 27.63], [3.62, 5.3, 28.34], [3.62, 1.88, 28.63], [0.0, 4.27, 40.76], [1.2, 6.5, 40.77], [2.41, 4.27, 40.76], [3.61, 6.53, 40.88], [4.81, 7.31, 38.79], [3.61, 5.08, 38.79], [2.41, 7.31, 38.78], [1.2, 5.06, 38.79], [2.4, 5.84, 36.77], [3.61, 8.09, 36.78], [4.82, 5.84, 36.78], [1.2, 8.09, 36.77], [4.81, 4.38, 34.76], [1.2, 6.61, 34.65], [2.41, 4.38, 34.75], [3.61, 6.66, 34.76], [4.81, 7.52, 32.6], [3.61, 5.26, 32.79], [2.41, 7.52, 32.61], [1.2, 5.11, 32.71], [2.38, 5.92, 30.77], [1.2, 3.49, 30.26], [0.02, 5.92, 30.77], [1.2, 8.13, 30.53], [2.41, 8.76, 40.76], [3.61, 2.0, 40.77], [4.82, 8.77, 40.76], [1.2, 2.03, 40.88], [2.4, 2.81, 38.79], [1.2, 0.58, 38.79], [4.82, 2.81, 38.78], [3.61, 0.56, 38.79], [4.82, 1.35, 36.77], [1.2, 3.59, 36.78], [2.4, 1.35, 36.78], [3.61, 3.59, 36.77], [2.41, 8.84, 34.78], [3.61, 2.12, 34.71], [4.82, 8.84, 34.78], [1.2, 2.16, 34.8], [2.39, 2.96, 32.69], [1.2, 0.73, 32.87], [0.01, 2.96, 32.69], [3.61, 0.63, 32.78], [0.02, 1.27, 30.87], [3.61, 8.06, 30.09], [2.38, 1.28, 30.87], [3.61, 3.75, 30.86]], "largest_force_eV_per_A": 0.017}, "notes_on_the_results": {"warnings": ["Ca₂Ge's bare levels, and so the dipole, are those of its partly filled plane, and may be far from a real surface's. So may the line-up, where the crystals hardly bond."]}, "run_times": ["structure search with the learned potential PET-MAD and D3 (84 atoms): 240 s on 16 vCPUs (AMD EPYC).", "r²SCAN+rVV10 potentials and edges of a bulk crystal in our DFT code (12 atoms): 6 s on 16 vCPUs (AMD EPYC).", "HSE06 band edges of a bulk crystal in our DFT code (12 atoms): 10 s on 16 vCPUs (AMD EPYC).", "r²SCAN+rVV10 relaxation of a slab in our DFT code, 3 runs (36 to 84 atoms): 46 to 282 s each on 16 vCPUs (AMD EPYC).", "r²SCAN+rVV10 single point of a slab in our DFT code, 3 runs (36 to 84 atoms): 66 to 366 s each on 16 vCPUs (AMD EPYC, Intel Xeon)."]}